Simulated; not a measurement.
{"reaction": "Ru(cymene)(chd) + CH3 → Ru(cyclo[C(CH(CH3)2)CHCHC(CH2)CHCH])(chd) + CH4", "what": "Abstraction in the gas: CH3 takes H from C.", "abbreviations": {"cymene": "p-cymene, C10H14", "chd": "1,3-cyclohexadiene, C6H8"}, "about": "One reaction of two uncharged molecules in the gas. The first is a precursor for atomic layer or chemical vapour deposition, a fragment of one or the product of its earlier exchanges, and the other a co-reactant, etchant, by-product or radical that it may meet. Such reactions run where doses overlap, and are only analogues of those on a surface. The reaction was listed by rule, so the same pair may react faster in another way, and its molecules may never have been made. Each is taken as a monomer, though some, such as BH3 and many of Al's, dimerise. Formulas show which atoms are joined, and no multiple bonds.", "method": {"program": "PySCF 2.15.1, in Gaussian basis sets with density fitting. Elements beyond Kr have scalar-relativistic core potentials, and lighter ones no relativity.", "search": "The learned potential OrbMol-v2 searched each molecule's shapes, conformers and spins. It sought the path from random guesses with the bonds half made, and by drawing the free molecules together, and followed each saddle down on both sides. Isomers of one complex are taken to interconvert freely.", "structures": "The lowest few forms of each molecule and the lowest path's saddles were relaxed in ωB97X-D3(BJ), in def2-TZVP with def2-SVP on C and H. So were that path's intermediates, and the reactants' complex and the deepest one where the potential binds them by over 34 kJ/mol, in one whole spin. That functional also gave the harmonic vibrations (by finite differences), the dipoles, the Mayer bond orders and the Hirshfeld charges, whose free atoms are spherical, spin-restricted Hartree–Fock ones.", "energies": "Single points on those structures in def2-TZVPD, with no counterpoise correction. ωB97M-V is the main method, and each molecule has the spin that is lowest in it. Open shells are unrestricted, and so is a singlet saddle, pair's complex or molecule with a partly filled d shell, where ωB97X-D3(BJ) finds that lower. Those states were tested for stability only in that functional, from which the others start. The d⁰ molecules of Cr, Ru and Os were tested too, unless a doubt says otherwise, but are taken as open shells only where all four functionals prefer that by 8 kJ/mol or more, since exact exchange favours it. Other singlet molecules are restricted and untested. r²SCAN has no exact exchange, and usually puts barriers too low. Spin–orbit coupling is left out, but for the levels of free O, OH and halogen atoms, which are from separate first-order PBE0 runs in our DFT code.", "thermal_terms": "Ideal gases at 1 bar, of rigid rotors with unscaled harmonic vibrations, each in one conformer. The entropy of modes under about 100 cm⁻¹ is damped by Grimme's formula. All the methods share these terms.", "rates": "Transition-state theory from the free reactants over each saddle, with Eckart's tunnelling. That is in series with their meeting, as hard spheres 5 Å across, and with the products' parting, by detailed balance with such a meeting (or for a single product, with its falling apart at kT/h). They're forward rates, in the limit of high pressure, with any complex in a steady state. An error of 10 kJ/mol changes one eightfold at 300 °C. The shared entropies' error can be tenfold too, and isn't in the spread."}, "known_errors": ["Against measurements on small molecules, ωB97M-V missed three of our five marks. Its reaction enthalpies are off by 7 kJ/mol on average (8%) in 27 cases with no transition metal, which passed, and by 20 (24%) in 14 with one, which missed. Its 16 rates of abstraction are off threefold on average, which passed. Its 12 other rates are off twentyfold, and their changes between like cases by 106%, which missed. The worst are its only two of transition metals: Ti(NMe2)4 with NH3 is ten million times too slow, for no known reason, and Fe(CO)4 with H2, which changes spin, 20,000 times too fast. Its 20 activation energies are off by 7 kJ/mol (42%), which missed. In that order CCSD(T), which lacks that Ti case, is off by 6%, 16%, elevenfold, eightfold and 21%. Four more cases have no calculated rate. Nearly all the rates are of silanes and germanes, and none is of Mo, W, Ru, Rh or Ir, nor of an exchange between centres, a silylation, an addition to an oxo or a transfer of O.", "In 47 random cases with a rate, most of them small, a separate search from other random starts gave one over ten times higher in 1 (2%), by 300,000 times, and over ten times lower in 2.", "DFT refines only the potential's lowest saddle for a stage, unless that fails. "], "molecules": {"Ru(cymene)(chd)": {"spin": "singlet", "reacting_bonds": ["C–H 1.10 Å, order 0.96"], "charges_e": ["Ru +0.32", "C -0.11"], "dipole_D": 2.34, "symmetry_number": 1}, "CH3": {"spin": "doublet", "dipole_D": 0.0, "symmetry_number": 6}, "Ru(cyclo[C(CH(CH3)2)CHCHC(CH2)CHCH])(chd)": {"spin": "doublet", "charges_e": ["Ru +0.33"], "dipole_D": 2.1, "symmetry_number": 1}, "CH4": {"spin": "singlet", "reacting_bonds": ["C–H 1.10 Å, order 1.00"], "dipole_D": 0.0, "symmetry_number": 12}}, "reaction_enthalpy_at_298_K_kJ_mol": {"ωB97M-V": -53.9, "PW6B95-D3(BJ)": -66.4, "PBE0-D3(BJ)": -59.2, "r²SCAN-D4": -61.6, "range": "12.5 kJ/mol, 21% of their mean size", "signs": "agree"}, "of_which_zero_point_kJ_mol": 3.8, "reaction_entropy_at_298_K_J_mol_K": -7.0, "ωB97M-V_reaction_free_energy_at_1_bar_kJ_mol": {"100 °C": -51.2, "200 °C": -50.3, "300 °C": -49.3, "400 °C": -48.2}, "paths": [{"whole_spin": "doublet", "tries": 224, "path": "The lowest found. A lower one may exist.", "stages": [{"saddle_between": "the reactants' complex and the products' complex, by descents on the potential, whose saddle is like this one", "imaginary_mode_cm-1": "1790i", "enthalpy_over_the_free_reactants_at_298_K_kJ_mol": {"ωB97M-V": 43.4, "PW6B95-D3(BJ)": 31.5, "PBE0-D3(BJ)": 28.3, "r²SCAN-D4": 27.1, "range": "16.3 kJ/mol, 50% of their mean size", "signs": "agree"}, "of_which_zero_point_kJ_mol": -2.2, "entropy_at_298_K_J_mol_K": -148.6, "parting": ["C–H 1.30 Å, order 0.55"], "forming": ["C–H 1.39 Å, order 0.51"], "charge_on_the_first_reactants_atoms_e": 0.0, "spin_on_them": 0.48, "structure_Å": "Ru 0.00 0.00 0.00; C -3.33 0.75 -0.30; H -3.74 0.89 0.71; H -3.45 -0.53 -0.54; H -3.99 1.19 -1.06; C -1.91 1.14 -0.44; C -1.18 1.72 0.64; H -1.68 1.86 1.60; C 0.18 2.14 0.49; H 0.69 2.57 1.35; C 0.88 1.90 -0.71; C 2.33 2.28 -0.91; H 2.77 1.49 -1.54; C 3.13 2.34 0.39; H 4.21 2.47 0.17; H 3.00 1.42 0.98; H 2.83 3.20 1.01; C 2.42 3.61 -1.68; H 1.88 3.55 -2.64; H 3.47 3.87 -1.89; H 1.97 4.42 -1.10; C 0.17 1.24 -1.77; H 0.71 0.99 -2.69; C -1.20 0.89 -1.65; H -1.70 0.39 -2.48; C 0.26 -2.08 -0.27; H -0.22 -2.62 -1.09; C -0.40 -1.84 0.97; H -1.42 -2.18 1.16; C 0.35 -0.99 1.86; H -0.20 -0.63 2.74; C 1.83 -1.23 2.10; H 1.97 -2.06 2.83; H 2.26 -0.33 2.57; C 2.53 -1.54 0.77; H 3.37 -0.85 0.60; H 2.98 -2.56 0.79; C 1.54 -1.43 -0.38; H 1.99 -1.43 -1.37; C -3.55 -1.88 -0.84; H -2.56 -2.12 -1.24; H -4.36 -1.94 -1.58; H -3.78 -2.37 0.11"}], "lowest_complexes_found": [{"what": "the reactants' complex", "enthalpy_over_the_free_reactants_at_298_K_kJ_mol": {"ωB97M-V": -4.9, "PW6B95-D3(BJ)": -5.0, "PBE0-D3(BJ)": -5.0, "r²SCAN-D4": -3.5, "range": "1.5 kJ/mol, of values near zero", "signs": "agree"}, "entropy_at_298_K_J_mol_K": -104.0, "parting": ["C–H 1.10 Å, order 0.95"], "forming": ["C–H 2.80 Å, order 0.02"], "charge_on_the_first_reactants_atoms_e": -0.01, "spin_on_them": 0.03}]}], "rates": {"°C": [100, 200, 300, 400], "log10_rate_constant_cm3_per_molecule_and_s": {"ωB97M-V": [-19.2, -18.3, -17.5, -16.9], "PW6B95-D3(BJ)": [-17.7, -17.0, -16.5, -16.0], "PBE0-D3(BJ)": [-17.3, -16.7, -16.2, -15.8], "r²SCAN-D4": [-17.1, -16.5, -16.1, -15.7], "range": [2.1, 1.8, 1.4, 1.2]}, "ωB97M-V_log10_chance_per_collision": [-10.0, -9.1, -8.4, -7.8], "ωB97M-V_limited_at_300_°C_by": "a saddle", "ωB97M-V_tunnelling_factor_at_the_highest_saddle": [11.0, 4.1, 2.5, 1.9]}, "run_times": ["search over shapes, conformers and spins, with the learned potential OrbMol-v2, 2 runs (38 to 39 atoms): 151 to 340 s each on 16 vCPUs (AMD EPYC, Intel Xeon).", "ωB97X-D3(BJ) relaxations and vibrations, and single points in four functionals, in PySCF, 2 runs (38 to 39 atoms): 14,735 to 17,832 s each on 16 vCPUs (AMD EPYC, Intel Xeon).", "search over shapes, conformers and spins, with the learned potential OrbMol-v2, 2 runs (4 to 5 atoms): 9 to 13 s each on 4 vCPUs (AMD EPYC, Intel Xeon).", "ωB97X-D3(BJ) relaxations and vibrations, and single points in four functionals, in PySCF, 2 runs (4 to 5 atoms): 15 to 17 s each on 4 vCPUs (AMD EPYC).", "search for a reaction's path, with the learned potential OrbMol-v2 (43 atoms): 4,043 s on 16 vCPUs (AMD EPYC).", "ωB97X-D3(BJ) saddle search and vibrations, and single points in four functionals, in PySCF (43 atoms): 24,292 s on 16 vCPUs (AMD EPYC).", "ωB97X-D3(BJ) relaxation of a complex, its vibrations, and single points in four functionals, in PySCF (43 atoms): 18,654 s on 16 vCPUs (AMD EPYC).", "search for a reaction's path, with the learned potential OrbMol-v2 (43 atoms): 1,678 s on 32 vCPUs (AMD EPYC)."]}